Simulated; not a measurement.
{"formula": "TiPd6Ag", "space_group": "P4/mmm", "property": "Bader charges", "method": {"name": "r²SCAN, with Bader's analysis of the density", "program": "our DFT code", "known_error": "In our tests on over 100 crystals, our DFT code's and VASP's mean charges of an element differed by 0.01 e in the median, and by about 0.3 e at most, in perchlorates, where our DFT code's match a calculation with all the electrons."}, "notes": ["Sites are numbered by element in the order of the structure's list, and are given only where an element's atoms differ by 0.05 e or more.", "A Bader charge is not an oxidation state: in a salt it's usually smaller, and in an alloy it also counts how the atoms share the space.", "Our own script averages the atoms' charges, and gives any maximum of the density on a bond between two like atoms of a non-metal or metalloid to those atoms.", "Electrons between the atoms, as in an electride, count as an atom's unless the density has a maximum there."], "values": {"mean_charges_e": {"Ti": 1.62, "Pd": -0.29, "Ag": 0.13}, "charges_of_unlike_sites_e": {"Pd1": -0.26, "Pd2": -0.31}, "mean_basin_volumes_Å3": {"Ti": 9.5, "Pd": 16.1, "Ag": 15.0}}, "structure": {"cell": {"a": 5.612, "c": 3.841}, "sites": [["Ti", "1a", 0, 0, 0], ["Pd", "2f", 0, 0.5, 0], ["Pd", "4k", 0.2428, 0.2428, 0.5], ["Ag", "1c", 0.5, 0.5, 0]], "relaxed_in": "r²SCAN", "starting_structure": "a guess, made by putting other elements into a known structure and scaling its cell"}, "ground_state": {"method": "r²SCAN", "program": "our DFT code", "energy_above_hull_meV_per_atom": 19, "magnetic_order": "none"}, "run_times": {"this_property": ["Our DFT code, r²SCAN single point with Bader charges (8 atoms, 784 k-points): 46 s on 4 vCPUs (Intel Xeon)."]}}